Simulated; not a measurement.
{"material": "Cc Cu₂SiSe₃(010) on P-4m2 InGaSb₂(100) [zincblende (110)]", "family": "junctions of semiconductors and insulators", "design": {"substrate": "InGaSb2", "film": "Cu2SiSe3", "fit": 1}, "method": "One abrupt interface between two stoichiometric slabs in vacuum, at 0 K, with the film strained to the substrate. Indices are on the axes of each space group's standard setting. Each crystal was relaxed beforehand in r²SCAN+rVV10 in VASP. The learned potential PET-MAD ranked its faces and endings, and with D3 chose the arrangement, and but for magnetic metals and some other magnets set the film's thinning and inner displacements and each slab's far face, which DFT holds as they are. r²SCAN+rVV10 in our DFT code (PAW, 480 eV, dipole correction) relaxed up to 6 Å on each side of the interface, and the same atoms of each slab alone, for up to three pairs of endings. The values are those of the pair with the highest work of separation less the cost of its two cuts, which is the potential's less what the bare slabs gain in DFT. Band edges are those of the unstrained bulk crystals in HSE06, plus any spin–orbit shift from r²SCAN in VASP, lined up by the atoms' potentials in each slab's middle, and followed to the interface along any field there.", "check_against_measurements": {"summary": "The valence offsets were compared with published measurements on 103 pairs, whatever face was measured, and the conduction offsets on 40, many of them derived from measured gaps. They were 0.91 and 0.93 eV off (root mean square). Half of the valence offsets were within 0.38 eV, but 19 missed by over 1 eV, and the worst by 3.9 eV. Sorted afterwards, those with a face that is said to be made neutral by a partly filled plane, or with a warning of a field, did no better than predicting no change, and those with a gap of over 6 eV were about 1.2 eV off. The work and the dipole are unchecked. About a fifth of the library was added after this comparison: most of its magnets, ordered alloys and semimetals, every crystal of over 24 atoms, and those with Pr, Nd or a noble gas.", "properties": {"valence offset": {"bar": "missed, with a mean error in a change of 0.92 eV, against a bar of 0.35 and 1.76 for predicting no change", "least_change_taken_as_resolved": "0.95 eV"}, "conduction offset": {"bar": "missed, with a mean error in a change of 0.70 eV, against a bar of 0.35 and 1.42 for predicting no change", "least_change_taken_as_resolved": "0.95 eV"}}}, "known_limit": "Our DFT code often warns that a k-mesh, which is shifted off Γ, lacks the crystal's symmetry. For 107 bulk crystals with that warning, the HSE06 gaps were within 0.1 eV of VASP's. Its effect on the slabs is untested.", "warnings": ["Under this face, InGaSb₂'s ordered cell has planes with unlike shares of In and Ga, where a random alloy's are alike. So its bare levels and the values belong to this ordering and ending, and needn't be the alloy's.", "InGaSb₂ is a small ordered cell, which stands for a crystal whose mixed atoms are usually disordered. Its gap and band edges may differ from a random one's by a few tenths of an eV.", "Nothing tests how far the two crystals would react in time, or whether this interface could be grown. Other faces, endings or oxygen contents can give very different values."], "caution": "Some of these results are doubtful; see the notes after them.", "substrate": {"formula": "InGaSb2", "space_group": "P-4m2", "lattice_lengths_A": [4.445, 4.445, 6.388], "face": "(100)", "cells_in_the_ending": 1, "outer_planes_before_relaxing": "InSb, GaSb at 2.2 Å", "on_the_relaxed_bare_face": "each element's outermost atom lies at a depth of 0.0 Å for Sb, 0.7 Å for In and 2.4 Å for Ga", "hse06_gap_eV": 0.11, "r2scan_rvv10_gap_without_spin_orbit_coupling_eV": 0.06, "spin_orbit_coupling_included": true, "bare_ionisation_energy_eV": 4.44, "bare_electron_affinity_eV": 4.33}, "film": {"formula": "Cu2SiSe3", "space_group": "Cc", "lattice_lengths_A": [6.653, 11.686, 6.659], "face": "(010)", "cells_in_the_ending": 1, "outer_planes_before_relaxing": "CuSiSe₂, Cu₂Se₂ at 2.0 Å", "on_the_relaxed_bare_face": "each element's outermost atom lies at a depth of 0.0 Å for Se, 0.9 Å for Si and 0.9 Å for Cu", "note": "The lattice lengths are the unstrained crystal's, and the bare levels the strained film's.", "hse06_gap_eV": 1.41, "r2scan_rvv10_gap_without_spin_orbit_coupling_eV": 0.71, "spin_orbit_coupling_included": true, "bare_ionisation_energy_eV": 5.51, "bare_electron_affinity_eV": 4.1}, "fit": "2 cells of Cu₂SiSe₃(010) on 3 of InGaSb₂(100), with [101] along [011], in 85.2 Å² and 156 atoms; the film is strained by +1.7% and −0.3% in the plane and −0.6% along its normal", "values": {"valence_offset_eV": -0.62, "conduction_offset_eV": 0.68, "work_of_separation_J_per_m2": 0.57, "shortest_distance_across_A": 2.55, "interface_dipole_eV": 0.46, "alignment": "straddling (type I), with the lower conduction edge in InGaSb₂ and the higher valence edge in InGaSb₂"}, "standard_errors": {"valence_offset_eV": 0.04, "conduction_offset_eV": 0.04, "interface_dipole_eV": 0.03, "shortest_distance_across_A": 0.06}, "definitions": {"valence_offset_eV": "The film's valence edge less the substrate's.", "conduction_offset_eV": "The film's conduction edge less the substrate's.", "work_of_separation_J_per_m2": "The energy to part the interface into two relaxed slabs, with the film still strained.", "shortest_distance_across_A": "The shortest distance between an atom of the substrate and one of the film.", "interface_dipole_eV": "How far joining raises the film's levels against the substrate's, from where a common vacuum level puts them.", "standard_errors": "Rough allowances for tied endings, a field in a slab, charge in r²SCAN's bands or a semimetal's gap on the k-mesh. They aren't statistical, and leave out the method's own error."}, "search": ["the learned potential PET-MAD, with D3's dispersion, relaxed 32 placings of 2 pairs of endings, and has a work of separation of 0.57 J/m² for this one", "InGaSb₂ ends, before relaxing and in one cell of its face, in InSb, GaSb at 2.2 Å", "Cu₂SiSe₃ ends, before relaxing and in one cell of its face, in CuSiSe₂, Cu₂Se₂ at 2.0 Å", "InGaSb₂'s indices are on its ordered cell's axes, and its (100) is the (110) face of its parent zincblende"], "other_endings": ["in the same DFT with InGaSb₂ ending in GaSb, InSb at 2.2 Å, which ranks 0.01 J/m² behind: valence offset −0.54 eV, conduction offset +0.76 eV, dipole +0.39 eV and work of separation 0.56 J/m², with a bare ionisation energy of 4.59 eV for InGaSb₂ and Si–Ga nearest across (its joined cell's furthest atom, of Cu, moved 0.69 Å; less sure, for charge in r²SCAN's own bands)", "another pair of endings ties with the first, in this ranking or in the potential's alone, so its values could have come first"], "bonding": "shortest distance across 2.55 Å (Cu–In, the film's atom first); contacts within 1.17 times their covalent radii and 0.7 Å of both atoms' shortest: Cu–In 2.3 per nm² at 2.55–2.75 Å, Si–Sb 2.3 per nm² at 2.61–2.66 Å, Se–In 3.5 per nm² at 2.67–3.05 Å, Se–Sb 1.2 per nm² at 2.71 Å", "structure": {"cell_A": [[4.445, 6.388, 0.0], [-8.889, 6.388, 0.0], [0.0, 0.0, 57.6]], "symbols": "Ga Sb In Sb Ga Sb In Sb Ga Sb In Sb Ga Sb In Sb Ga Sb In Sb Ga Sb In Sb Ga Sb In Sb Ga Sb In Sb Ga Sb In Sb Ga Sb In Sb Ga Sb In Sb Ga Sb In Sb Ga Sb In Sb Ga Sb In Sb Ga Sb In Sb Se Se Si Cu Se Cu Cu Se Cu Si Se Se Se Se Si Cu Se Cu Cu Se Cu Si Se Se Se Se Si Cu Se Cu Cu Se Cu Si Se Se Se Se Si Cu Se Cu Cu Se Cu Si Se Se Se Se Si Cu Se Cu Cu Se Cu Si Se Se Se Se Si Cu Se Cu Cu Se Cu Si Se Se Se Se Si Cu Se Cu Cu Se Cu Si Se Se Se Se Si Cu Se Cu Cu Se Cu Si Se Se", "substrate_atoms": 60, "positions_from_the_learned_potential_A": [[-2.23, 9.15, 7.63], [-4.45, 7.95, 6.77], [-4.44, 6.47, 9.2], [-2.22, 11.12, 9.36], [-2.22, 9.58, 11.53], [-4.44, 8.1, 11.53], [-4.44, 6.39, 13.75], [-2.22, 11.07, 13.75], [-2.22, 9.58, 15.98], [-4.44, 8.1, 15.98], [-4.44, 6.39, 18.2], [-2.22, 11.07, 18.2], [-2.22, 9.58, 20.42], [-4.44, 8.1, 20.42], [-4.46, 6.41, 22.66], [-2.23, 11.07, 22.61], [-2.29, 9.58, 24.81], [-4.39, 7.94, 25.02], [-4.33, 5.9, 27.15], [-2.54, 11.23, 26.92], [-6.67, 9.15, 7.63], [-0.0, 1.56, 6.77], [0.0, 0.08, 9.2], [2.22, 4.74, 9.36], [2.22, 3.19, 11.53], [0.0, 1.71, 11.53], [0.0, 0.0, 13.75], [2.22, 4.68, 13.75], [2.22, 3.19, 15.98], [0.0, 1.71, 15.98], [0.0, 0.0, 18.2], [2.22, 4.68, 18.2], [2.22, 3.19, 20.42], [0.0, 1.71, 20.42], [-4.47, 12.72, 22.57], [2.2, 4.65, 22.65], [-6.57, 9.41, 24.79], [-0.01, 1.74, 24.7], [4.08, 6.45, 26.84], [1.79, 4.88, 26.56], [-2.23, 2.76, 7.63], [-0.0, 7.95, 6.77], [0.0, 6.47, 9.2], [-2.22, 4.74, 9.36], [-2.22, 3.19, 11.53], [-0.0, 8.1, 11.53], [-0.0, 6.39, 13.75], [-2.22, 4.68, 13.75], [-2.22, 3.19, 15.98], [-0.0, 8.1, 15.98], [-0.0, 6.39, 18.2], [-2.22, 4.68, 18.2], [-2.22, 3.19, 20.42], [-0.0, 8.1, 20.42], [0.02, 6.47, 22.74], [-2.21, 4.75, 22.59], [-2.19, 3.25, 24.77], [-0.01, 8.23, 24.98], [0.0, 7.21, 27.69], [-1.72, 4.79, 26.92], [-1.63, 4.4, 50.83], [0.56, 7.41, 50.68], [-1.3, 6.43, 50.0], [-3.43, 3.22, 49.85], [-2.78, 7.53, 48.72], [-0.73, 3.59, 48.75], [-5.07, 6.72, 48.62], [1.62, 4.29, 48.5], [-1.79, 6.65, 46.73], [-3.89, 3.62, 46.69], [-1.72, 4.25, 46.66], [0.5, 7.59, 46.61], [1.61, 4.39, 44.78], [-2.82, 7.45, 44.71], [-4.98, 6.81, 44.71], [-0.66, 3.46, 44.69], [0.54, 7.47, 42.88], [-3.93, 3.47, 42.85], [-1.71, 6.66, 42.74], [-1.68, 4.28, 42.7], [-5.11, 6.65, 40.89], [-0.54, 3.61, 40.87], [1.62, 4.26, 40.87], [-2.84, 7.58, 40.81], [-1.73, 4.39, 38.97], [0.51, 7.45, 38.9], [-1.65, 6.81, 38.91], [-3.99, 3.46, 38.88], [-2.79, 7.47, 37.08], [-0.6, 3.47, 37.04], [-5.04, 6.66, 36.93], [1.65, 4.28, 36.89], [-1.77, 6.65, 35.09], [-3.87, 3.61, 35.06], [-1.72, 4.26, 35.06], [0.5, 7.58, 35.0], [1.62, 4.36, 33.13], [-2.84, 7.49, 33.11], [-4.98, 6.81, 33.11], [-0.7, 3.43, 33.08], [0.43, 7.43, 31.39], [-3.66, 3.38, 31.55], [-1.99, 6.72, 31.02], [-1.55, 4.37, 31.05], [-4.45, 6.4, 29.86], [-0.77, 3.55, 29.06], [1.55, 4.11, 29.14], [-2.68, 7.75, 28.97], [-3.85, 10.79, 50.83], [-6.1, 7.41, 50.68], [-7.97, 6.43, 50.0], [-5.65, 9.6, 49.85], [-0.55, 1.14, 48.72], [-2.95, 9.98, 48.75], [1.6, 6.72, 48.62], [-5.04, 4.29, 48.5], [-8.46, 6.65, 46.73], [-6.12, 10.01, 46.69], [-3.95, 10.64, 46.66], [-6.17, 7.59, 46.61], [-5.06, 4.39, 44.78], [-0.6, 1.06, 44.71], [1.69, 6.81, 44.71], [-2.88, 9.85, 44.69], [-6.13, 7.47, 42.88], [-6.15, 9.86, 42.85], [-8.38, 6.66, 42.74], [-3.9, 10.67, 42.7], [1.56, 6.65, 40.89], [-2.76, 10.0, 40.87], [-5.05, 4.26, 40.87], [-0.61, 1.19, 40.81], [-3.95, 10.78, 38.97], [-6.16, 7.45, 38.9], [-8.31, 6.81, 38.91], [-6.22, 9.85, 38.88], [-0.57, 1.09, 37.08], [-2.82, 9.86, 37.04], [1.62, 6.66, 36.93], [-5.02, 4.28, 36.89], [-8.44, 6.65, 35.09], [-6.09, 10.0, 35.06], [-3.94, 10.65, 35.06], [-6.17, 7.58, 35.0], [-5.09, 4.4, 33.2], [-0.61, 1.06, 33.11], [1.68, 6.78, 33.12], [-2.99, 9.89, 32.99], [-6.09, 7.47, 31.24], [-6.05, 9.87, 31.22], [-8.38, 6.75, 31.11], [-3.87, 10.78, 30.94], [1.59, 6.5, 29.57], [-2.53, 10.05, 29.24], [-4.74, 4.04, 29.52], [-0.72, 1.22, 29.23]], "relaxed_positions_A": [[-2.23, 9.15, 7.63], [-4.45, 7.95, 6.77], [-4.44, 6.47, 9.2], [-2.22, 11.12, 9.36], [-2.22, 9.58, 11.53], [-4.44, 8.1, 11.53], [-4.44, 6.39, 13.75], [-2.22, 11.07, 13.75], [-2.22, 9.58, 15.98], [-4.44, 8.1, 15.98], [-4.44, 6.39, 18.2], [-2.22, 11.07, 18.2], [-2.22, 9.58, 20.42], [-4.44, 8.1, 20.42], [-4.46, 6.39, 22.66], [-2.25, 11.07, 22.61], [-2.28, 9.53, 24.77], [-4.38, 7.91, 25.02], [-4.33, 5.92, 27.16], [-2.5, 11.18, 26.9], [-6.67, 9.15, 7.63], [-0.0, 1.56, 6.77], [0.0, 0.08, 9.2], [2.22, 4.74, 9.36], [2.22, 3.19, 11.53], [0.0, 1.71, 11.53], [0.0, 0.0, 13.75], [2.22, 4.68, 13.75], [2.22, 3.19, 15.98], [0.0, 1.71, 15.98], [0.0, 0.0, 18.2], [2.22, 4.68, 18.2], [2.22, 3.19, 20.42], [0.0, 1.71, 20.42], [-4.48, 12.73, 22.59], [2.2, 4.63, 22.67], [-6.55, 9.42, 24.83], [-0.0, 1.76, 24.71], [4.16, 6.46, 26.86], [1.83, 4.95, 26.56], [-2.23, 2.76, 7.63], [-0.0, 7.95, 6.77], [0.0, 6.47, 9.2], [-2.22, 4.74, 9.36], [-2.22, 3.19, 11.53], [0.0, 8.1, 11.53], [0.0, 6.39, 13.75], [-2.22, 4.68, 13.75], [-2.22, 3.19, 15.98], [0.0, 8.1, 15.98], [0.0, 6.39, 18.2], [-2.22, 4.68, 18.2], [-2.22, 3.19, 20.42], [0.0, 8.1, 20.42], [0.02, 6.45, 22.72], [-2.21, 4.74, 22.59], [-2.21, 3.25, 24.78], [-0.0, 8.18, 24.95], [-0.02, 7.22, 27.67], [-1.74, 4.8, 26.91], [-1.63, 4.41, 50.85], [0.56, 7.42, 50.71], [-1.31, 6.44, 50.02], [-3.43, 3.22, 49.87], [-2.78, 7.53, 48.74], [-0.73, 3.6, 48.78], [-5.07, 6.72, 48.64], [1.62, 4.29, 48.52], [-1.79, 6.65, 46.75], [-3.9, 3.63, 46.71], [-1.73, 4.26, 46.69], [0.5, 7.6, 46.64], [1.6, 4.4, 44.8], [-2.83, 7.46, 44.73], [-4.98, 6.81, 44.74], [-0.66, 3.46, 44.71], [0.54, 7.48, 42.91], [-3.93, 3.48, 42.87], [-1.71, 6.67, 42.76], [-1.69, 4.29, 42.73], [-5.11, 6.66, 40.92], [-0.54, 3.62, 40.89], [1.62, 4.26, 40.9], [-2.84, 7.59, 40.83], [-1.73, 4.4, 38.99], [0.51, 7.46, 38.93], [-1.65, 6.81, 38.93], [-4.0, 3.46, 38.91], [-2.8, 7.48, 37.1], [-0.6, 3.48, 37.06], [-5.05, 6.67, 36.95], [1.65, 4.29, 36.92], [-1.78, 6.66, 35.11], [-3.87, 3.62, 35.09], [-1.72, 4.26, 35.09], [0.49, 7.59, 35.02], [1.63, 4.36, 33.15], [-2.83, 7.49, 33.12], [-4.98, 6.83, 33.13], [-0.65, 3.45, 33.1], [0.45, 7.42, 31.39], [-3.7, 3.38, 31.52], [-1.93, 6.7, 31.03], [-1.56, 4.34, 31.07], [-4.48, 6.43, 29.85], [-0.78, 3.55, 29.06], [1.54, 4.12, 29.12], [-2.71, 7.75, 29.02], [-3.85, 10.8, 50.85], [-6.11, 7.42, 50.71], [-7.97, 6.44, 50.02], [-5.65, 9.61, 49.87], [-0.56, 1.14, 48.74], [-2.95, 9.99, 48.78], [1.6, 6.72, 48.64], [-5.05, 4.29, 48.52], [-8.46, 6.65, 46.75], [-6.12, 10.02, 46.71], [-3.95, 10.65, 46.69], [-6.17, 7.6, 46.64], [-5.06, 4.4, 44.8], [-0.6, 1.07, 44.73], [1.69, 6.81, 44.74], [-2.89, 9.85, 44.71], [-6.13, 7.48, 42.91], [-6.16, 9.87, 42.87], [-8.38, 6.67, 42.76], [-3.91, 10.67, 42.73], [1.56, 6.66, 40.92], [-2.76, 10.01, 40.89], [-5.05, 4.26, 40.9], [-0.62, 1.2, 40.83], [-3.95, 10.78, 38.99], [-6.16, 7.46, 38.93], [-8.32, 6.81, 38.93], [-6.22, 9.85, 38.91], [-0.57, 1.09, 37.1], [-2.82, 9.87, 37.06], [1.62, 6.67, 36.95], [-5.02, 4.29, 36.92], [-8.44, 6.66, 35.11], [-6.1, 10.01, 35.09], [-3.94, 10.65, 35.09], [-6.17, 7.59, 35.02], [-5.08, 4.4, 33.21], [-0.6, 1.07, 33.13], [1.68, 6.79, 33.14], [-2.94, 9.9, 33.02], [-6.1, 7.48, 31.26], [-6.07, 9.88, 31.19], [-8.38, 6.75, 31.13], [-3.89, 10.78, 30.98], [1.59, 6.53, 29.52], [-2.57, 10.06, 29.26], [-4.78, 4.08, 29.54], [-0.71, 1.21, 29.24]], "largest_force_eV_per_A": 0.013}, "notes_on_the_results": {"warnings": ["r²SCAN inverts InGaSb₂'s bands, at least with spin–orbit coupling, so its shifts are those of its p and s levels at Γ, which were told apart once beforehand. Its edges are less sure for that."]}, "run_times": ["structure search with the learned potential PET-MAD and D3 (156 atoms): 248 s on 16 vCPUs (AMD EPYC).", "r²SCAN+rVV10 potentials and edges of a bulk crystal in our DFT code, 2 runs (4 to 12 atoms): 4 to 14 s each on 16 vCPUs (AMD EPYC).", "HSE06 band edges of a bulk crystal in our DFT code, 2 runs (4 to 12 atoms): 6 to 31 s each on 16 vCPUs (AMD EPYC).", "r²SCAN+rVV10 relaxation of a slab in our DFT code, 5 runs (60 to 156 atoms): 61 to 946 s each on 16 vCPUs (AMD EPYC, Intel Xeon).", "r²SCAN+rVV10 single point of a slab in our DFT code, 5 runs (60 to 156 atoms): 40 to 551 s each on 16 vCPUs (AMD EPYC, Intel Xeon)."]}